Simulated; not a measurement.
{"formula": "Ba2AgP3", "space_group": "Fmmm", "property": "plasma frequency and Fermi velocity", "method": {"name": "r²SCAN+rVV10", "program": "The DFT code and BoltzTraP2 26.3.1", "known_error": "In our tests on 28 metals, its plasma frequencies missed the measured ones by 13% in the median and were mostly too high, most of all in the magnets Fe and FeSn, at 1.7 and 2.6 times the measured."}, "notes": ["BoltzTraP2 interpolated the bands from 1096 irreducible k-points. The sums over the Fermi surface are at 300 K, without spin–orbit coupling. The plasma frequency is Drude's, unscreened. All electrons are taken to have one mean free path λ, which isn't calculated. Correlations that make electrons heavier are left out.", "These are the figures of the magnetic order that is given, and can change much with that order."], "structure": {"cell": {"a": 8.765, "b": 9.543, "c": 15.084}, "sites": [["Ba", "8f", 0.25, 0.25, 0.25], ["Ba", "8g", 0.2142, 0, 0], ["Ag", "8i", 0, 0, 0.3379], ["P", "8i", 0, 0, 0.1785], ["P", "16m", 0, 0.2118, 0.4296]], "relaxed_in": "r²SCAN+rVV10", "starting_structure": "a guess, made by putting other elements into a known structure and scaling its cell"}, "values": {"plasma_frequency_eV": 1.96, "rms_fermi_velocity_1e5_m_per_s": 3.64, "resistivity_times_mean_free_path_1e-16_ohm_m2": 52.1, "lowest_plasma_frequency_eV": 1.3, "highest_plasma_frequency_eV": 2.29, "resistivity_times_mean_free_path_along_best_axis_1e-16_ohm_m2": 42.7, "resistivity_times_mean_free_path_along_worst_axis_1e-16_ohm_m2": 90.6}, "ground_state": {"method": "r²SCAN+rVV10", "program": "dft", "energy_above_hull_meV_per_atom": 148, "magnetic_order": "antiferromagnetic"}, "notes_on_the_results": {"notes": ["The plasma frequency is 2.29 eV along c, 2.14 along b and 1.30 along a, with a root mean square of 1.96. On their own k-mesh, these sums have 0.29 states per eV and atom at the Fermi level.", "The resistivity times λ is 42.7 × 10⁻¹⁶ Ω m² along c, 43.1 along b and 90.6 along a, with a harmonic mean of 52.1.", "The remaining notes are on the crystal's structure and ground state.", "Each spin is spread over several atoms or lies between them. The spin density's absolute value adds up to 0.55 μB per formula unit, and the moments within atomic spheres, without their signs, to 0.24. The state that counts as parallel spins has a net moment of 0.34 μB per formula unit. DFT often gives a metal weak moments that the real one lacks, so this one's may not be real."]}, "run_times": {"this_property": ["r²SCAN+rVV10 single point with band energies, 10 runs (24 atoms, 144 k-points, spin-polarised): from 31 s (bands at 30 k-points) to 11 min (bands at 320 k-points) on 16 vCPUs, summing to 40 min.", "BoltzTraP2, band interpolation and Boltzmann transport, 5 runs (24 atoms): from 3 s (18 bands, 170 irreducible k-points) to 13 s (20 bands, 1,096 irreducible k-points) on 4 vCPUs (AMD EPYC), summing to 33 s.", "Together these used 11 vCPU-hours."]}}